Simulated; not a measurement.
{"series": "Adsorption of Mo(CO)6 on rutile SnO₂(110)", "what_changes": "how the surface is ended", "about": "These values are gathered from the members' own records, and the series may have further members that aren't given here. A pair of members is compared in the methods that have both. The methods disagree on it if two put it in opposite orders, each by more than any stated margin, and it's otherwise too close to tell if one is within that margin. Signs are counted likewise. A percentage is null where the mean size is within the margin. Agreement between methods doesn't show that they're right.", "quantities": [{"quantity": "adsorption energy, in eV", "methods_and_checks": ["Plane-wave PAW DFT, with one adsorbate in a periodic slab's cell. A learned potential proposed the poses, r²SCAN+rVV10 relaxed the best, and the other functionals took its lowest structure, which they relaxed again on metals and left as it was elsewhere, so another form may be lower in them. Each value is for the lowest structure found in which the adsorbate stays whole, counted from the clean slab and the free adsorbate, and is negative for binding. A member that reacted in every start, or in effect in its lowest structure, is missing. Reactions weren't searched for and no barrier was calculated, so a member with no remark on a lower product may be only metastable too. Members can also differ in their cell, as each one's coverage shows, and unlike surfaces in their slab's thickness and in how fully they're ended."], "members": [{"member": "bare rutile SnO₂(110)", "note": "0.8 per nm²; O partly bonded to the surface's Sn at 2.46 Å; its class is unchecked against measurements", "r²SCAN+rVV10": -1.15, "rev-vdW-DF2": -0.77, "RPBE-D3": -0.6, "HSE06-D3": -1.16, "ωB97M-V": -1.25}, {"member": "fluorinated rutile SnO₂(110), with 4.7 terminal F and 4.7 bridging F per nm²", "note": "0.8 per nm²; no bond to the surface; its class is unchecked against measurements; its own record has a doubt", "r²SCAN+rVV10": -0.76, "rev-vdW-DF2": -0.73, "RPBE-D3": -0.7, "HSE06-D3": -0.69}, {"member": "hydroxylated rutile SnO₂(110), with 4.7 terminal OH and 4.7 bridging OH per nm²", "note": "0.8 per nm²; no bond to the surface; its class is unchecked against measurements", "r²SCAN+rVV10": -0.45, "rev-vdW-DF2": -0.33, "RPBE-D3": -0.39, "HSE06-D3": -0.54, "ωB97M-V": -0.46}], "agreement": {"margin": 0.05, "all methods": {"on_each_member's_sign": {"agree": 3, "disagree": 0}, "on_each_pair's_order": {"agree": 2, "disagree": 1}}, "rev-vdW-DF2 against r²SCAN+rVV10": {"on_each_member's_sign": {"agree": 3, "disagree": 0}, "on_each_pair's_order": {"agree": 2, "disagree": 0, "too_close_to_tell": 1}, "mean_difference": 0.177, "mean_absolute_difference_as_percent_of_the_mean_size": 22.5, "mean_absolute_difference_in_changes_between_members_as_percent_of_their_mean_size": 50.0}, "RPBE-D3 against r²SCAN+rVV10": {"on_each_member's_sign": {"agree": 3, "disagree": 0}, "on_each_pair's_order": {"agree": 2, "disagree": 1}, "mean_difference": 0.223, "mean_absolute_difference_as_percent_of_the_mean_size": 28.4, "mean_absolute_difference_in_changes_between_members_as_percent_of_their_mean_size": 70.0}, "HSE06-D3 against r²SCAN+rVV10": {"on_each_member's_sign": {"agree": 3, "disagree": 0}, "on_each_pair's_order": {"agree": 3, "disagree": 0}, "mean_difference": -0.01, "mean_absolute_difference_as_percent_of_the_mean_size": 7.2, "mean_absolute_difference_in_changes_between_members_as_percent_of_their_mean_size": 22.9}, "ωB97M-V against r²SCAN+rVV10": {"on_each_member's_sign": {"agree": 2, "disagree": 0}, "on_each_pair's_order": {"agree": 1, "disagree": 0}, "mean_difference": -0.055, "mean_absolute_difference_as_percent_of_the_mean_size": 6.9, "mean_absolute_difference_in_changes_between_members_as_percent_of_their_mean_size": 12.9}}}]}